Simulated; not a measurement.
{"material": "amorphous Si₁₇Se₅₇.₃Te₂₅.₇", "family": "chalcogenide glasses", "design": {"Ge": 0, "As": 0, "Sb": 0, "Si": 17, "Ga": 0, "chalcogens": {"Se": 69, "Te": 31}}, "nominal_atomic_percent": {"Si": 17, "Se": 57.27, "Te": 25.73}, "method": "One small cell of this glass, which a learned potential quenched from the melt. r²SCAN-D3 in the DFT code relaxed the atoms without spin, in a cell whose volume the potential had set, and HSE06 was run on the result. A gap lies between a cell's highest filled and lowest empty levels at Γ. The gap without tail states leaves about four orbitals per hundred atoms out of each band. The formation energy is from the elements' crystals, with no correction. The quench is many orders of magnitude faster than any real melt's, and the glass has no hydrogen or pores, so a deposited film may be denser or lighter. This composition may crystallise or unmix when it is really melted. In tests r²SCAN-D3 lowered the potential's resting cells by 20 to 75 meV/atom, so the potential's structures are approximate.", "check_against_measurements": "None of these values has been checked against measurements.", "atoms_in_the_cell": {"Se": 46, "Si": 14, "Te": 21}, "shows_crystalline_order": false, "formation_energy_ev_per_atom": -0.152, "r2scan_gap_ev": 0.814, "r2scan_gap_without_tail_states_ev": 1.252, "hse06_gap_ev": 1.176, "hse06_gap_without_tail_states_ev": 1.746, "relaxation": {"converged": true, "steps": 12, "energy_change_ev": -2.75, "largest_force_left_ev_per_angstrom": 0.063}, "structure_from_the_learned_potential": {"cubic_cell_side_angstrom": 13.946, "positions_angstrom": {"Se": [[1.037, 10.892, 11.645], [5.356, 0.781, 7.145], [1.645, 1.583, 2.965], [10.685, 0.632, 6.441], [13.524, 0.37, 11.746], [13.333, 12.415, 2.691], [10.78, 10.706, 8.149], [1.617, 4.176, 11.609], [10.414, 6.769, 7.45], [4.119, 1.49, 5.22], [1.674, 8.051, 5.68], [5.14, 5.412, 13.788], [2.304, 13.369, 0.028], [4.624, 2.077, 12.543], [8.816, 0.237, 7.843], [8.86, 5.437, 8.634], [0.331, 13.928, 5.862], [3.834, 11.526, 5.934], [8.106, 7.357, 4.219], [0.269, 7.395, 12.885], [9.002, 5.527, 12.071], [12.292, 5.561, 10.105], [4.161, 5.959, 3.69], [1.971, 5.578, 2.773], [2.879, 13.888, 10.17], [11.678, 2.485, 7.514], [5.006, 7.551, 7.087], [2.149, 7.387, 9.645], [2.835, 4.774, 6.993], [6.756, 10.468, 9.527], [5.13, 12.111, 12.647], [11.73, 9.862, 10.173], [5.525, 9.573, 3.296], [13.813, 8.754, 2.679], [3.462, 6.986, 13.203], [12.848, 13.412, 9.64], [8.869, 11.892, 12.328], [12.881, 5.744, 4.848], [0.72, 10.624, 8.01], [4.893, 5.216, 10.181], [6.62, 0.08, 10.122], [12.33, 4.108, 13.306], [5.408, 2.813, 2.144], [5.292, 13.055, 2.574], [7.855, 1.173, 4.349], [7.402, 11.699, 5.594]], "Si": [[3.768, 6.236, 8.497], [10.933, 4.412, 11.533], [13.709, 0.517, 3.705], [3.43, 6.592, 5.74], [4.772, 0.078, 11.452], [6.89, 12.044, 11.192], [0.627, 7.004, 3.965], [13.646, 5.382, 11.945], [1.515, 13.111, 11.847], [2.992, 5.966, 11.213], [7.263, 13.913, 6.188], [5.704, 1.104, 3.614], [5.49, 11.609, 4.365], [13.551, 11.238, 9.919]], "Te": [[6.822, 6.84, 1.116], [9.038, 5.248, 0.715], [8.916, 8.538, 6.366], [0.183, 2.354, 6.805], [1.987, 11.548, 4.142], [12.642, 10.441, 6.456], [11.416, 7.952, 1.975], [11.83, 8.382, 13.074], [8.31, 9.492, 13.169], [0.834, 1.467, 0.513], [3.101, 9.673, 2.405], [7.605, 4.184, 6.799], [7.743, 8.402, 10.687], [6.692, 1.784, 0.117], [11.61, 1.964, 3.452], [12.687, 4.378, 2.665], [9.781, 10.263, 2.621], [10.069, 2.236, 10.592], [11.003, 12.431, 1.5], [8.774, 4.89, 4.395], [9.703, 1.159, 13.018]]}}, "structure_relaxed_by_dft": {"cubic_cell_side_angstrom": 13.946, "positions_angstrom": {"Se": [[1.251, 10.854, 11.561], [5.399, 0.61, 7.234], [1.654, 1.675, 2.847], [10.763, 0.28, 6.391], [13.558, 0.278, 11.902], [13.541, 12.581, 2.131], [10.769, 10.755, 8.463], [1.737, 4.354, 11.865], [10.338, 6.775, 7.604], [4.272, 1.689, 5.405], [1.481, 7.958, 5.761], [4.628, 5.559, 0.408], [2.508, 13.264, 0.061], [4.97, 1.966, 12.467], [8.941, 13.722, 7.76], [8.581, 5.653, 8.644], [13.828, 0.105, 5.513], [3.658, 11.625, 5.814], [8.092, 7.388, 4.378], [0.099, 7.318, 13.195], [8.957, 5.306, 12.081], [12.391, 5.63, 10.198], [4.035, 6.124, 3.804], [1.929, 5.238, 3.198], [2.988, 13.926, 10.299], [11.074, 2.644, 6.571], [4.858, 7.653, 7.167], [2.189, 7.504, 9.812], [2.838, 4.767, 7.197], [7.103, 10.355, 9.634], [5.365, 11.967, 12.743], [11.874, 9.994, 10.404], [5.193, 9.581, 3.269], [13.819, 8.548, 2.584], [3.703, 7.384, 13.187], [13.319, 13.499, 9.638], [9.135, 11.965, 12.42], [12.592, 5.747, 4.725], [0.515, 10.815, 7.772], [4.917, 5.278, 10.287], [6.714, 13.821, 10.105], [12.325, 3.792, 13.144], [5.34, 2.871, 2.23], [5.213, 13.177, 2.558], [7.814, 1.181, 4.43], [7.197, 11.578, 5.492]], "Si": [[3.751, 6.294, 8.63], [10.926, 4.301, 11.378], [13.635, 0.626, 3.273], [3.31, 6.572, 5.887], [4.907, 13.851, 11.537], [7.133, 11.907, 11.276], [0.519, 6.853, 4.041], [13.643, 5.376, 12.103], [1.593, 13.09, 11.934], [3.098, 6.144, 11.376], [7.278, 13.786, 6.177], [5.637, 1.211, 3.655], [5.288, 11.665, 4.234], [13.706, 11.267, 9.873]], "Te": [[6.803, 6.774, 1.109], [8.983, 5.225, 0.748], [9.177, 8.703, 6.475], [13.692, 2.424, 6.508], [1.742, 11.555, 4.177], [12.287, 9.84, 6.653], [11.318, 7.956, 2.035], [11.621, 8.346, 13.213], [8.515, 9.517, 13.265], [1.582, 1.719, 0.346], [2.872, 9.79, 2.243], [7.672, 3.98, 6.771], [8.043, 8.254, 10.854], [6.972, 2.02, 0.086], [11.52, 1.924, 2.674], [12.408, 4.539, 2.38], [10.059, 10.453, 2.894], [10.198, 2.247, 10.159], [11.058, 12.43, 1.368], [9.043, 5.062, 4.706], [9.449, 1.148, 12.564]]}}, "run_times": ["a learned potential's quench at 0.5 K/ps in LAMMPS, 4 melts to a run, 4 runs (400 atoms): 4,654 to 6,572 s each on 4 vCPUs (AMD EPYC).", "a learned potential's quench of 6 small cells in LAMMPS (82 atoms): 218 s on 4 vCPUs (AMD EPYC).", "r²SCAN-D3 relaxation, 6 runs (78 to 82 atoms): 196 to 677 s each on 16 vCPUs (Intel Xeon).", "r²SCAN-D3 single point, 6 runs (78 to 82 atoms): 14 to 26 s each on 16 vCPUs (AMD EPYC, Intel Xeon).", "HSE06 single point, 6 runs (78 to 82 atoms): 31 to 64 s each on 16 vCPUs (AMD EPYC, Intel Xeon)."]}